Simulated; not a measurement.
{"series": "Adsorption of the methylaluminium chlorides on bare α-Al₂O₃(0001), beyond DFT", "what_changes": "the number of Cl", "about": "These values are gathered from the members' own records, and the series may have further members that aren't given here. A pair of members is compared in the methods that have both. The methods disagree on it if two put it in opposite orders, each by more than any stated margin, and it's otherwise too close to tell if one is within that margin. Signs are counted likewise. A percentage is null where the mean size is within the margin. Agreement between methods doesn't show that they're right.", "quantities": [{"quantity": "adsorption energy, in eV", "methods_and_checks": ["Plane-wave PAW DFT, with one adsorbate in a periodic slab's cell. A learned potential proposed the poses, r²SCAN+rVV10 relaxed the best, and the other functionals took its lowest structure, which they relaxed again on metals and left as it was elsewhere, so another form may be lower in them. Each value is for the lowest structure found in which the adsorbate stays whole, counted from the clean slab and the free adsorbate, and is negative for binding. A member that reacted in every start, or in effect in its lowest structure, is missing. Reactions weren't searched for and no barrier was calculated, so a member with no remark on a lower product may be only metastable too. Members can also differ in their cell, as each one's coverage shows, and unlike surfaces in their slab's thickness and in how fully they're ended. The methods beyond DFT are single points on r²SCAN+rVV10's structures. The RPA takes the whole slab and PBEsol's orbitals, and rSE adds renormalised single excitations. A CCSD(T)-corrected value is RPA+rSE's on the slab, or failing that r²SCAN+rVV10's, plus CCSD(T)'s difference from it on a capped cluster."], "members": [{"member": "AlMe3", "note": "0.7 per nm²; Al bonded to the surface's O at 1.91 Å; counted from the monomer, though its vapour can be largely dimers; the search also met a lower product of a reaction, at -4.42 eV in r²SCAN+rVV10; in r²SCAN+rVV10 its class is unchecked against measurements; in RPA+rSE its class is unchecked against measurements", "RPA+rSE": -3.6, "RPA": -3.43, "r²SCAN+rVV10": -3.96, "rev-vdW-DF2": -3.52, "RPBE-D3": -3.42, "HSE06-D3": -4.04, "ωB97M-V": -3.85}, {"member": "AlMe2Cl", "note": "0.7 per nm²; Al bonded to the surface's O at 1.86 Å; counted from the monomer, though its vapour can be largely dimers; in r²SCAN+rVV10 its class is unchecked against measurements; in RPA+rSE its class is unchecked against measurements", "RPA+rSE": -4.14, "RPA": -3.97, "r²SCAN+rVV10": -4.46, "rev-vdW-DF2": -4.02, "RPBE-D3": -3.88, "HSE06-D3": -4.56, "ωB97M-V": -4.36}, {"member": "AlCl3", "note": "0.7 per nm²; Al bonded to the surface's O at 1.88 Å; counted from the monomer, though its vapour can be largely dimers; in r²SCAN+rVV10 its class is unchecked against measurements; in RPA+rSE its class is unchecked against measurements", "RPA+rSE": -5.44, "RPA": -5.31, "r²SCAN+rVV10": -5.7, "rev-vdW-DF2": -5.29, "RPBE-D3": -5.08, "HSE06-D3": -5.88, "ωB97M-V": -5.67}], "agreement": {"margin": 0.05, "all methods": {"on_each_member's_sign": {"agree": 3, "disagree": 0}, "on_each_pair's_order": {"agree": 3, "disagree": 0}}, "RPA against RPA+rSE": {"on_each_member's_sign": {"agree": 3, "disagree": 0}, "on_each_pair's_order": {"agree": 3, "disagree": 0}, "mean_difference": 0.157, "mean_absolute_difference_as_percent_of_the_mean_size": 3.6, "mean_absolute_difference_in_changes_between_members_as_percent_of_their_mean_size": 2.2}, "r²SCAN+rVV10 against RPA+rSE": {"on_each_member's_sign": {"agree": 3, "disagree": 0}, "on_each_pair's_order": {"agree": 3, "disagree": 0}, "mean_difference": -0.313, "mean_absolute_difference_as_percent_of_the_mean_size": 7.1, "mean_absolute_difference_in_changes_between_members_as_percent_of_their_mean_size": 5.4}, "rev-vdW-DF2 against RPA+rSE": {"on_each_member's_sign": {"agree": 3, "disagree": 0}, "on_each_pair's_order": {"agree": 3, "disagree": 0}, "mean_difference": 0.117, "mean_absolute_difference_as_percent_of_the_mean_size": 2.7, "mean_absolute_difference_in_changes_between_members_as_percent_of_their_mean_size": 3.8}, "RPBE-D3 against RPA+rSE": {"on_each_member's_sign": {"agree": 3, "disagree": 0}, "on_each_pair's_order": {"agree": 3, "disagree": 0}, "mean_difference": 0.267, "mean_absolute_difference_as_percent_of_the_mean_size": 6.1, "mean_absolute_difference_in_changes_between_members_as_percent_of_their_mean_size": 9.8}, "HSE06-D3 against RPA+rSE": {"on_each_member's_sign": {"agree": 3, "disagree": 0}, "on_each_pair's_order": {"agree": 3, "disagree": 0}, "mean_difference": -0.433, "mean_absolute_difference_as_percent_of_the_mean_size": 9.9, "mean_absolute_difference_in_changes_between_members_as_percent_of_their_mean_size": 1.1}, "ωB97M-V against RPA+rSE": {"on_each_member's_sign": {"agree": 3, "disagree": 0}, "on_each_pair's_order": {"agree": 3, "disagree": 0}, "mean_difference": -0.233, "mean_absolute_difference_as_percent_of_the_mean_size": 5.3, "mean_absolute_difference_in_changes_between_members_as_percent_of_their_mean_size": 1.6}}}]}